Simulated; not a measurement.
{"material": "Ccce AuSn₄(001) on P6₃/mmc InGaO₃(0001)", "family": "metals on semiconductors and insulators", "design": {"substrate": "InGaO3", "film": "AuSn4", "fit": 1}, "method": "One abrupt interface between two stoichiometric slabs in vacuum, at 0 K, with the film strained to the substrate. Indices are on the axes of each space group's standard setting. Each crystal was relaxed beforehand in r²SCAN+rVV10 in VASP. The learned potential PET-MAD ranked its faces and endings, and with D3 chose the arrangement, and but for magnetic metals and some other magnets set the film's thinning and inner displacements and each slab's far face, which DFT holds as they are. r²SCAN+rVV10 in our DFT code (PAW, 480 eV, dipole correction) relaxed up to 6 Å on each side of the interface, and the same atoms of each slab alone, for up to three pairs of endings. The values are those of the pair with the highest work of separation less the cost of its two cuts, which is the potential's less what the bare slabs gain in DFT. Band edges are those of the unstrained bulk crystals in HSE06, plus any spin–orbit shift from r²SCAN in VASP, lined up by the atoms' potentials in each slab's middle, and followed to the interface along any field there.", "check_against_measurements": {"summary": "The barriers were compared with published measurements on 249 pairs, whatever face was measured and with a pair's two barriers related by its measured gap, and were 0.45 eV off for electrons and 0.53 for holes (root mean square), with the largest misses on wide gaps. Their differences between two substrates under one metal beat predicting none, though for electrons only narrowly without the gaps of over 5 eV, but those between two metals on one substrate didn't: they were 0.44 eV off against 0.38, though 70% of those measured at 0.2 eV or more had the right sign. The works were compared with those of 62 pairs, mostly from liquid drops on ceramics or glass and then raised by 28% (the median by which the solid metals' calculated surface energies exceed their liquids' measured surface tensions), and were 0.76 J/m² too high on average, most of all on nitrides, SiC and diamond, and their differences were worse than predicting none (1.04 against 0.54 J/m²). The dipole is unchecked. Where two metals' barriers were calculated to differ by 0.65 eV or more, the measured difference was typically a third of that, so a ranking of metals is the calculation's, and may not hold in real contacts. The 25 electron barriers that were calculated at 0.6 eV or less, with 1.5 eV or more for holes, were 0.5 eV too low on average. About a fifth of the library was added after this comparison: most of its magnets, ordered alloys and semimetals, every crystal of over 24 atoms, and those with Pr, Nd or a noble gas. Eleven electron barriers with those metals, seven of them Cr's, were then 0.77 eV off, or 0.43 without Cr on BN, which was 2.2 eV too low. Three more were stopped unfinished.", "properties": {"electron barrier": {"bar": "missed, with an error in a change of substrate of 0.63 eV, against a bar of 0.40 and 1.31 for predicting no change", "least_change_taken_as_resolved": "0.65 eV"}, "hole barrier": {"bar": "missed, with an error in a change of substrate of 0.80 eV, against a bar of 0.40 and 1.71 for predicting no change", "least_change_taken_as_resolved": "0.8 eV"}}, "failed": {"a barrier's change between two metals on one substrate": "an error of 0.44 eV, against a bar of 0.40 and 0.38 for predicting no change", "work of separation": "an error in a change of 1.04 J/m², against a bar of 0.45 and 0.54 for predicting no change"}}, "known_limit": "Against measurements of liquid metals on crystals with a gap, this method's works of separation did worse than predicting no change. They are those of ideal, clean faces, and can be many times the measured ones, above all on diamond, SiC and nitrides.", "warnings": ["Nothing tests how far the two crystals would react in time, or whether this interface could be grown. Other faces, endings or oxygen contents can give very different values."], "caution": "Some of these results are doubtful; see the notes after them.", "substrate": {"formula": "InGaO3", "space_group": "P6_3/mmc", "lattice_lengths_A": [3.322, 3.322, 12.027], "face": "(0001)", "cells_in_the_ending": 2, "outer_planes_before_relaxing": "GaO, O₂ at 2.0 Å", "on_the_relaxed_bare_face": "each element's outermost atom lies at a depth of 0.0 Å for O, 0.7 Å for Ga and 3.5 Å for In", "hse06_gap_eV": 3.3, "r2scan_rvv10_gap_without_spin_orbit_coupling_eV": 2.19, "spin_orbit_coupling_included": true, "bare_ionisation_energy_eV": 8.01, "bare_electron_affinity_eV": 4.71}, "film": {"formula": "AuSn4", "space_group": "Ccce", "lattice_lengths_A": [6.533, 11.803, 6.516], "face": "(001)", "cells_in_the_ending": 1, "outer_planes_before_relaxing": "Sn₂, Au at 1.1 Å, Sn₂ at 2.2 Å", "on_the_relaxed_bare_face": "each element's outermost atom lies at a depth of 0.0 Å for Sn and 1.3 Å for Au", "note": "The lattice lengths are the unstrained crystal's, and the bare levels the strained film's.", "bare_work_function_eV": 4.4}, "fit": "1 cell of AuSn₄(001) on 4 of InGaO₃(0001), with [100] along [11-20], in 38.2 Å² and 80 atoms; the film is strained by +1.7% and −2.5% in the plane and +0.6% along its normal", "values": {"electron_barrier_eV": -0.3, "hole_barrier_eV": 3.6, "work_of_separation_J_per_m2": 1.51, "shortest_distance_across_A": 2.06, "interface_dipole_eV": -0.01}, "standard_errors": {"electron_barrier_eV": 0.3, "hole_barrier_eV": 0.3, "interface_dipole_eV": 0.3}, "definitions": {"electron_barrier_eV": "The substrate's conduction edge less the Fermi level.", "hole_barrier_eV": "The Fermi level less the substrate's valence edge.", "work_of_separation_J_per_m2": "The energy to part the interface into two relaxed slabs, with the film still strained.", "shortest_distance_across_A": "The shortest distance between an atom of the substrate and one of the film.", "interface_dipole_eV": "How far joining raises the film's levels against the substrate's, from where a common vacuum level puts them.", "standard_errors": "Rough allowances for tied endings, a field in a slab, charge in r²SCAN's bands or a semimetal's gap on the k-mesh. They aren't statistical, and leave out the method's own error."}, "search": ["the learned potential PET-MAD, with D3's dispersion, relaxed 30 placings, and has a work of separation of 1.62 J/m² for this one", "InGaO₃(0001) is made neutral by a partly filled outer plane, and ends, before relaxing and in 2 cells of its face, in GaO, O₂ at 2.0 Å", "AuSn₄ ends, before relaxing and in one cell of its face, in Sn₂, Au at 1.1 Å, Sn₂ at 2.2 Å"], "other_endings": [], "bonding": "shortest distance across 2.06 Å (Sn–O, the film's atom first); contacts within 1.17 times their covalent radii and 0.7 Å of both atoms' shortest: Sn–O 10.5 per nm² at 2.06–2.19 Å, Au–Ga 2.6 per nm² at 2.48 Å, Sn–Ga 2.6 per nm² at 2.87 Å", "structure": {"cell_A": [[-6.643, 0.0, 0.0], [3.322, -5.753, 0.0], [0.0, 0.0, 44.8]], "symbols": "Ga O O O In In O O Ga O Ga O O O In In O O Ga O Ga O O O In In O O O Ga Ga O O O In In O O Ga O Ga O O O In In O O Ga O Ga O O O In In O O O Ga Sn Sn Au Sn Sn Sn Sn Au Sn Sn Sn Sn Au Sn Sn Sn Sn Au Sn Sn", "substrate_atoms": 60, "positions_from_the_learned_potential_A": [[-1.29, -4.58, 7.54], [-2.06, -3.11, 6.84], [-0.04, -1.94, 9.4], [-1.62, -4.77, 9.32], [1.62, -2.9, 10.36], [-1.63, -2.86, 10.51], [-1.67, -0.96, 11.52], [-3.31, -3.83, 11.44], [-1.66, -0.96, 13.44], [1.66, -2.88, 13.44], [-3.32, -3.84, 13.44], [-1.66, -2.88, 13.44], [-1.66, -0.96, 15.39], [-3.32, -3.84, 15.39], [1.66, -2.88, 16.45], [-1.66, -2.88, 16.45], [-0.0, -1.92, 17.5], [-1.66, -4.79, 17.5], [-0.0, -1.92, 19.45], [1.66, -2.88, 19.45], [-1.66, -4.79, 19.45], [-1.66, -2.88, 19.45], [0.03, -1.91, 21.44], [-1.69, -4.8, 21.4], [1.66, -2.88, 22.53], [-1.66, -2.88, 22.36], [-1.69, -0.99, 23.49], [-3.26, -3.82, 23.54], [1.62, -2.89, 25.45], [-3.36, -3.83, 25.45], [-2.95, -1.71, 7.54], [-3.72, -0.23, 6.84], [1.62, -4.82, 9.4], [-3.28, -1.89, 9.32], [-0.04, -0.02, 10.36], [0.03, -5.73, 10.51], [-0.01, -3.84, 11.52], [-4.97, -0.95, 11.44], [-0.0, -3.84, 13.44], [0.0, 0.0, 13.44], [-4.98, -0.96, 13.44], [-3.32, 0.0, 13.44], [-0.0, -3.84, 15.39], [-4.98, -0.96, 15.39], [0.0, 0.0, 16.45], [-3.32, 0.0, 16.45], [1.66, -4.79, 17.5], [-3.32, -1.92, 17.5], [1.66, -4.79, 19.45], [0.0, 0.0, 19.45], [-3.32, -1.92, 19.45], [-3.32, 0.0, 19.45], [1.69, -4.77, 21.45], [-3.35, -1.94, 21.42], [-6.64, -0.0, 22.45], [-3.33, -0.0, 22.35], [-0.06, -3.88, 23.51], [-4.95, -0.91, 23.53], [-3.31, -5.73, 25.6], [-4.98, -0.95, 25.47], [-0.38, -4.21, 37.96], [-2.9, -1.61, 37.96], [-4.96, -2.92, 36.72], [-2.65, -4.41, 36.03], [-0.62, -1.42, 36.03], [0.51, -4.43, 34.72], [-3.8, -1.4, 34.72], [-1.64, -2.91, 33.72], [-3.87, -4.39, 32.64], [0.59, -1.42, 32.64], [-0.55, -4.39, 31.51], [-2.73, -1.42, 31.52], [-4.95, -2.88, 30.48], [-2.69, -4.47, 29.31], [-0.63, -1.52, 29.28], [0.87, -4.71, 28.55], [-4.18, -1.33, 28.24], [-1.91, -2.87, 27.23], [-0.07, -4.1, 25.66], [-1.88, -0.81, 25.58]], "relaxed_positions_A": [[-1.29, -4.58, 7.54], [-2.06, -3.11, 6.84], [-0.04, -1.94, 9.4], [-1.62, -4.77, 9.32], [1.62, -2.9, 10.36], [-1.63, -2.86, 10.51], [-1.67, -0.96, 11.52], [-3.31, -3.83, 11.44], [-1.66, -0.96, 13.44], [1.66, -2.88, 13.44], [-3.32, -3.84, 13.44], [-1.66, -2.88, 13.44], [-1.66, -0.96, 15.39], [-3.32, -3.84, 15.39], [1.66, -2.88, 16.45], [-1.66, -2.88, 16.45], [0.0, -1.92, 17.5], [-1.66, -4.79, 17.5], [0.0, -1.92, 19.45], [1.66, -2.88, 19.45], [-1.66, -4.79, 19.45], [-1.66, -2.88, 19.45], [0.03, -1.91, 21.43], [-1.68, -4.8, 21.39], [1.65, -2.87, 22.55], [-1.66, -2.87, 22.37], [-1.69, -0.98, 23.5], [-3.25, -3.81, 23.54], [1.63, -2.91, 25.44], [-3.34, -3.83, 25.46], [-2.95, -1.71, 7.54], [-3.72, -0.23, 6.84], [1.62, -4.82, 9.4], [-3.28, -1.89, 9.32], [-0.04, -0.02, 10.36], [0.03, -5.73, 10.51], [-0.01, -3.84, 11.52], [-4.97, -0.95, 11.44], [0.0, -3.84, 13.44], [0.0, 0.0, 13.44], [-4.98, -0.96, 13.44], [-3.32, 0.0, 13.44], [0.0, -3.84, 15.39], [-4.98, -0.96, 15.39], [0.0, 0.0, 16.45], [-3.32, 0.0, 16.45], [1.66, -4.79, 17.5], [-3.32, -1.92, 17.5], [1.66, -4.79, 19.45], [0.0, 0.0, 19.45], [-3.32, -1.92, 19.45], [-3.32, 0.0, 19.45], [1.68, -4.77, 21.44], [-3.35, -1.93, 21.41], [-6.63, 0.0, 22.48], [-3.33, 0.0, 22.37], [-0.07, -3.86, 23.5], [-4.95, -0.92, 23.55], [-3.32, -5.73, 25.56], [-4.98, -0.96, 25.52], [-0.39, -4.24, 37.96], [-2.9, -1.63, 37.96], [-4.97, -2.94, 36.72], [-2.66, -4.44, 36.03], [-0.63, -1.45, 36.03], [0.5, -4.45, 34.72], [-3.81, -1.42, 34.72], [-1.65, -2.93, 33.72], [-3.88, -4.41, 32.64], [0.58, -1.45, 32.64], [-0.56, -4.42, 31.51], [-2.74, -1.45, 31.52], [-4.95, -2.91, 30.5], [-2.7, -4.47, 29.32], [-0.61, -1.54, 29.31], [0.9, -4.78, 28.57], [-4.21, -1.33, 28.26], [-1.91, -2.87, 27.24], [-0.06, -4.1, 25.68], [-1.88, -0.8, 25.6]], "largest_force_eV_per_A": 0.012}, "notes_on_the_results": {"warnings": ["InGaO₃'s bare levels, and so the dipole, are those of its partly filled plane, and may be far from a real surface's. So may the line-up, where the crystals hardly bond.", "The Fermi level has reached r²SCAN's own conduction band, whose carriers hold it back, so the barriers are less sure. The edges are read just behind the relaxed atoms.", "A negative barrier's size isn't reliable, since the edges were corrected after the charge had settled, and the k-mesh misses the band's extremum. It means that there is little or no barrier, and that the other is about the gap.", "The joined cell has rearranged, moving an atom of Sn in AuSn₄ by 2.9 Å, and another search could end elsewhere."]}, "run_times": ["structure search with the learned potential PET-MAD and D3 (80 atoms): 217 s on 16 vCPUs (AMD EPYC).", "r²SCAN+rVV10 potentials and edges of a bulk crystal in our DFT code (10 atoms): 6 s on 16 vCPUs (AMD EPYC).", "HSE06 band edges of a bulk crystal in our DFT code (10 atoms): 8 s on 16 vCPUs (AMD EPYC).", "r²SCAN+rVV10 relaxation of a slab in our DFT code, 3 runs (20 to 80 atoms): 38 to 248 s each on 16 vCPUs (AMD EPYC).", "r²SCAN+rVV10 single point of a slab in our DFT code, 3 runs (20 to 80 atoms): 39 to 161 s each on 16 vCPUs (AMD EPYC)."]}